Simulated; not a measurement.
{"formula": "FrGa(SeO4)2", "space_group": "C2/m", "property": "effective masses", "method": {"name": "r²SCAN without spin–orbit coupling or phonons, as the bare bands' conductivity masses, averaged over each edge's carriers at 300 K", "program": "The DFT code and BoltzTraP2 26.3.1"}, "notes": ["A carrier's mass is the harmonic mean over directions.", "The distance to the next band is the least at one k-point, among the states within 0.1 eV of the edge.", "Values are capped at 50 mₑ. A heavier mass is only rough, and the interpolation's noise can make it far too light.", "Coordinates of k are in the reciprocal axes of the conventional cell.", "The remaining notes are on the crystal's structure and ground state.", "Nearly all the compounds of Fr from which the hull is built are copies of like elements' compounds, so a missing competing phase is likelier than usual.", "The gap in r²SCAN is typically 20 to 30% too narrow, by our tests."], "caution": "Some of these results are doubtful; see the notes after them.", "values": {"electron_mass_mₑ": 0.54, "electron_masses_by_direction_mₑ": {"along b": 0.39, "at 14° from a": 0.59, "at 14° from the normal to the ab plane": 0.78}, "electron_density_of_states_mass_mₑ": 0.55, "effective_density_of_conduction_states_at_300_K_per_cm3": 1e+19, "conduction_bottom_at": "Γ", "distance_to_the_next_conduction_band_eV": 1.33, "hole_mass_mₑ": 4.1, "hole_masses_by_direction_mₑ": {"along b": 1.6, "along a": 9.3, "normal to the ab plane": "over 50"}, "hole_density_of_states_mass_mₑ": 6.5, "effective_density_of_valence_states_at_300_K_per_cm3": 4.1e+20, "valence_top_at": "zone-boundary point k = (1, 0, −0.5)", "distance_to_the_next_valence_band_eV": 0.13}, "structure": {"cell": {"a": 8.331, "b": 5.395, "c": 8.989, "beta": 96.88}, "sites": [["Fr", "2a", 0, 0, 0], ["Ga", "2c", 0, 0, 0.5], ["Se", "4i", 0.3784, 0, 0.6731], ["O", "4i", 0.235, 0, 0.5301], ["O", "4i", 0.3195, 0, 0.8379], ["O", "8j", 0.0048, 0.253, 0.3407]], "relaxed_in": "r²SCAN", "starting_structure": "a guess, made by putting other elements into another crystal's structure, with its cell estimated from like compounds, by learned potentials and a fit to DFT's volumes"}, "ground_state": {"method": "r²SCAN", "program": "dft", "energy_above_hull_meV_per_atom": 0, "magnetic_order": "none"}, "notes_on_the_results": {"notes": ["Holes, whose edge lies at the zone-boundary point k = (1, 0, −0.5): 1.60 mₑ along b, 9.31 along a and 170 normal to the ab plane, with a harmonic mean of 4.06. Their density-of-states mass, with all bands and valleys, is 6.45 mₑ. At the edge's own wavevector, the next band lies 0.41 eV lower. Among the states within 0.1 eV of the edge, that vertical distance falls to about 0.13 eV."], "on_the_method": {"known_error": "We have no test on bands as narrow as its holes', whose masses depend strongly on the functional, and whose real carriers often hop as small polarons, while in our tests the electrons' masses of 12 semiconductors were 8% off HSE06's."}}, "run_times": {"this_property": ["r²SCAN single point with band energies, 5 runs (12 atoms, 50 k-points): from 15 s (bands at 82 k-points) to 36 s (bands at 320 k-points) on 16 vCPUs (Intel Xeon), summing to 1.8 min.", "BoltzTraP2, band interpolation and Boltzmann transport (12 atoms, 4 bands, 558 irreducible k-points): 9 s on 4 vCPUs (Intel Xeon).", "Together these used 30 vCPU-minutes."]}}